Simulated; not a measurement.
{"material": "Pca2₁ HfO₂(100) on Fd-3m C(100)", "family": "junctions of semiconductors and insulators", "design": {"substrate": "C", "film": "HfO2 Pca2_1", "fit": 1}, "method": "One abrupt interface between two stoichiometric slabs in vacuum, at 0 K, with the film strained to the substrate. Indices are on the axes of each space group's standard setting. Each crystal was relaxed beforehand in r²SCAN+rVV10 in VASP. The learned potential PET-MAD ranked its faces and endings, and with D3 chose the arrangement, and but for magnetic metals and some other magnets set the film's thinning and inner displacements and each slab's far face, which DFT holds as they are. r²SCAN+rVV10 in our DFT code (PAW, 480 eV, dipole correction) relaxed up to 6 Å on each side of the interface, and the same atoms of each slab alone, for up to three pairs of endings. The values are those of the pair with the highest work of separation less the cost of its two cuts, which is the potential's less what the bare slabs gain in DFT. Band edges are those of the unstrained bulk crystals in HSE06, plus any spin–orbit shift from r²SCAN in VASP, lined up by the atoms' potentials in each slab's middle, and followed to the interface along any field there.", "check_against_measurements": {"summary": "The valence offsets were compared with published measurements on 103 pairs, whatever face was measured, and the conduction offsets on 40, many of them derived from measured gaps. They were 0.91 and 0.93 eV off (root mean square). Half of the valence offsets were within 0.38 eV, but 19 missed by over 1 eV, and the worst by 3.9 eV. Sorted afterwards, those with a face that is said to be made neutral by a partly filled plane, or with a warning of a field, did no better than predicting no change, and those with a gap of over 6 eV were about 1.2 eV off. The work and the dipole are unchecked. About a fifth of the library was added after this comparison: most of its magnets, ordered alloys and semimetals, every crystal of over 24 atoms, and those with Pr, Nd or a noble gas.", "properties": {"valence offset": {"bar": "missed, with a mean error in a change of 0.92 eV, against a bar of 0.35 and 1.76 for predicting no change", "least_change_taken_as_resolved": "0.95 eV"}, "conduction offset": {"bar": "missed, with a mean error in a change of 0.70 eV, against a bar of 0.35 and 1.42 for predicting no change", "least_change_taken_as_resolved": "0.95 eV"}}}, "known_limit": "Our DFT code often warns that a k-mesh, which is shifted off Γ, lacks the crystal's symmetry. For 107 bulk crystals with that warning, the HSE06 gaps were within 0.1 eV of VASP's. Its effect on the slabs is untested.", "warnings": ["Nothing tests how far the two crystals would react in time, or whether this interface could be grown. Other faces, endings or oxygen contents can give very different values."], "caution": "Some of these results are doubtful; see the notes after them.", "substrate": {"formula": "C", "space_group": "Fd-3m", "lattice_lengths_A": [3.559, 3.559, 3.559], "face": "(100)", "cells_in_the_ending": 1, "outer_planes_before_relaxing": "C, C at 0.9 Å, C at 1.8 Å, C at 2.7 Å", "hse06_gap_eV": 5.3, "r2scan_rvv10_gap_without_spin_orbit_coupling_eV": 4.34, "spin_orbit_coupling_included": false, "bare_ionisation_energy_eV": 6.67, "bare_electron_affinity_eV": 1.37}, "film": {"formula": "HfO2", "space_group": "Pca2_1", "lattice_lengths_A": [5.223, 5.015, 5.037], "face": "(100)", "cells_in_the_ending": 1, "outer_planes_before_relaxing": "O, O at 0.5 Å, Hf at 1.1 Å, Hf at 1.4 Å (the cut goes through a plane of O₂, and leaves it partly filled, with O)", "on_the_relaxed_bare_face": "each element's outermost atom lies at a depth of 0.0 Å for O and 0.9 Å for Hf", "note": "The lattice lengths are the unstrained crystal's, and the bare levels the strained film's.", "hse06_gap_eV": 6.04, "r2scan_rvv10_gap_without_spin_orbit_coupling_eV": 4.95, "spin_orbit_coupling_included": true, "bare_ionisation_energy_eV": 8.79, "bare_electron_affinity_eV": 2.75}, "fit": "1 cell of HfO₂(100) on 4 of C(100), with [010] along [011], in 25.3 Å² and 114 atoms; the film is strained by +0.4% and −0.1% in the plane and +0.1% along its normal", "values": {"valence_offset_eV": -3.48, "conduction_offset_eV": -2.74, "work_of_separation_J_per_m2": 2.96, "shortest_distance_across_A": 1.42, "interface_dipole_eV": -1.36, "alignment": "staggered (type II), with the lower conduction edge in HfO₂ and the higher valence edge in C"}, "standard_errors": {}, "definitions": {"valence_offset_eV": "The film's valence edge less the substrate's.", "conduction_offset_eV": "The film's conduction edge less the substrate's.", "work_of_separation_J_per_m2": "The energy to part the interface into two relaxed slabs, with the film still strained.", "shortest_distance_across_A": "The shortest distance between an atom of the substrate and one of the film.", "interface_dipole_eV": "How far joining raises the film's levels against the substrate's, from where a common vacuum level puts them."}, "search": ["the learned potential PET-MAD, with D3's dispersion, relaxed 32 placings, and has a work of separation of 2.55 J/m² for this one", "C ends, before relaxing and in one cell of its face, in C, C at 0.9 Å, C at 1.8 Å, C at 2.7 Å", "HfO₂ ends, before relaxing and in one cell of its face, in O, O at 0.5 Å, Hf at 1.1 Å, Hf at 1.4 Å (the cut goes through a plane of O₂, and leaves it partly filled, with O)", "the far face of C, away from the interface, is capped with hydrogen, which the count of atoms includes"], "other_endings": [], "bonding": "shortest distance across 1.42 Å (O–C, the film's atom first); contacts within 1.17 times their covalent radii and 0.7 Å of both atoms' shortest: O–C 7.9 per nm² at 1.42–1.46 Å, Hf–C 7.9 per nm² at 2.32–2.34 Å", "structure": {"cell_A": [[5.033, 0.0, 0.0], [0.0, 5.033, 0.0], [0.0, 0.0, 48.0]], "symbols": "C C C C C C C C C C C C C C C C H H C C C C C C C C C C C C C C C C H H C C C C C C C C C C C C C C C C H H C C C C C C C C C C C C C C C C H H O O Hf Hf O O O O Hf Hf O O O O Hf Hf O O O O Hf Hf O O O O Hf Hf O O O O Hf Hf O O O O Hf Hf O O", "substrate_atoms": 72, "positions_from_the_learned_potential_A": [[0.15, 1.26, 8.44], [5.03, 0.0, 9.28], [1.26, 0.0, 10.18], [1.26, 1.26, 11.06], [5.03, 1.26, 11.95], [0.0, 0.0, 12.84], [1.26, 0.0, 13.73], [1.26, 1.26, 14.62], [0.0, 1.26, 15.5], [0.0, 0.0, 16.39], [1.26, 0.0, 17.28], [1.25, 1.26, 18.17], [0.0, 1.26, 19.11], [5.03, 0.0, 20.04], [1.34, 5.02, 20.87], [1.73, 1.26, 21.64], [4.79, 1.26, 7.43], [1.15, 1.26, 8.19], [0.15, 3.78, 8.44], [5.03, 2.52, 9.28], [1.26, 2.52, 10.18], [1.26, 3.77, 11.06], [5.03, 3.77, 11.95], [0.0, 2.52, 12.84], [1.26, 2.52, 13.73], [1.26, 3.77, 14.62], [0.0, 3.77, 15.5], [0.0, 2.52, 16.39], [1.26, 2.52, 17.28], [1.25, 3.77, 18.17], [5.03, 3.77, 19.11], [0.01, 2.51, 20.04], [1.36, 2.52, 20.84], [1.68, 3.76, 21.71], [4.79, 3.78, 7.43], [1.15, 3.77, 8.19], [2.66, 1.26, 8.44], [2.51, 0.0, 9.28], [3.77, 0.0, 10.18], [3.78, 1.26, 11.06], [2.52, 1.26, 11.95], [2.52, 0.0, 12.84], [3.77, 0.0, 13.73], [3.77, 1.26, 14.62], [2.52, 1.26, 15.5], [2.52, 0.0, 16.39], [3.77, 0.0, 17.28], [3.78, 1.26, 18.17], [2.52, 1.26, 19.01], [2.5, 0.0, 19.86], [3.67, 0.01, 20.82], [3.35, 1.25, 21.69], [2.27, 1.26, 7.43], [3.67, 1.26, 8.19], [2.66, 3.78, 8.44], [2.51, 2.52, 9.28], [3.77, 2.52, 10.18], [3.78, 3.77, 11.06], [2.52, 3.77, 11.95], [2.52, 2.52, 12.84], [3.77, 2.52, 13.73], [3.77, 3.77, 14.62], [2.52, 3.77, 15.5], [2.52, 2.52, 16.39], [3.77, 2.52, 17.28], [3.78, 3.78, 18.17], [2.51, 3.78, 19.01], [2.52, 2.52, 19.86], [3.69, 2.5, 20.86], [3.33, 3.79, 21.62], [2.27, 3.78, 7.43], [3.67, 3.77, 8.19], [4.36, 1.99, 40.57], [1.9, 4.34, 40.39], [3.16, 0.71, 39.64], [0.56, 3.17, 39.46], [1.64, 1.62, 38.77], [4.28, 4.49, 38.53], [4.26, 1.96, 37.99], [1.62, 4.06, 37.66], [0.54, 0.7, 37.05], [3.19, 3.19, 36.74], [2.18, 1.46, 36.16], [4.55, 4.47, 35.74], [4.56, 1.95, 35.43], [2.21, 3.92, 34.96], [3.21, 0.7, 34.43], [0.51, 3.21, 34.09], [1.5, 1.41, 33.56], [4.17, 4.47, 33.04], [4.17, 1.96, 32.87], [1.5, 3.93, 32.34], [0.51, 0.7, 31.82], [3.2, 3.22, 31.47], [2.21, 1.4, 30.95], [4.57, 4.48, 30.42], [4.57, 1.96, 30.25], [2.21, 3.92, 29.73], [3.21, 0.7, 29.2], [0.51, 3.21, 28.86], [1.5, 1.41, 28.34], [4.18, 4.46, 27.8], [4.17, 1.94, 27.59], [1.53, 3.97, 27.13], [0.52, 0.7, 26.59], [3.21, 3.23, 26.27], [2.06, 1.58, 25.56], [4.54, 4.49, 25.22], [4.48, 1.94, 24.94], [2.13, 4.09, 24.63], [3.21, 0.65, 23.96], [0.63, 3.21, 23.75], [1.29, 1.31, 23.01], [3.98, 3.93, 22.87]], "relaxed_positions_A": [[0.15, 1.26, 8.44], [5.03, 0.0, 9.28], [1.26, 0.0, 10.18], [1.26, 1.26, 11.06], [5.03, 1.26, 11.95], [0.0, 0.0, 12.84], [1.26, 0.0, 13.73], [1.26, 1.26, 14.62], [0.0, 1.26, 15.5], [0.0, 0.0, 16.39], [1.26, 0.0, 17.28], [1.25, 1.26, 18.17], [0.0, 1.25, 19.11], [5.03, -0.0, 20.04], [1.33, 5.02, 20.88], [1.73, 1.26, 21.64], [4.79, 1.26, 7.43], [1.15, 1.26, 8.19], [0.15, 3.78, 8.44], [5.03, 2.52, 9.28], [1.26, 2.52, 10.18], [1.26, 3.77, 11.06], [5.03, 3.77, 11.95], [0.0, 2.52, 12.84], [1.26, 2.52, 13.73], [1.26, 3.77, 14.62], [0.0, 3.77, 15.5], [0.0, 2.52, 16.39], [1.26, 2.52, 17.28], [1.25, 3.77, 18.17], [5.03, 3.77, 19.12], [0.01, 2.51, 20.04], [1.36, 2.52, 20.85], [1.68, 3.76, 21.72], [4.79, 3.78, 7.43], [1.15, 3.77, 8.19], [2.66, 1.26, 8.44], [2.51, 0.0, 9.28], [3.77, 0.0, 10.18], [3.78, 1.26, 11.06], [2.52, 1.26, 11.95], [2.52, 0.0, 12.84], [3.77, 0.0, 13.73], [3.77, 1.26, 14.62], [2.52, 1.26, 15.5], [2.52, 0.0, 16.39], [3.77, 0.0, 17.28], [3.78, 1.26, 18.17], [2.52, 1.26, 19.02], [2.51, 0.0, 19.86], [3.68, 0.01, 20.83], [3.35, 1.25, 21.7], [2.27, 1.26, 7.43], [3.67, 1.26, 8.19], [2.66, 3.78, 8.44], [2.51, 2.52, 9.28], [3.77, 2.52, 10.18], [3.78, 3.77, 11.06], [2.52, 3.77, 11.95], [2.52, 2.52, 12.84], [3.77, 2.52, 13.73], [3.77, 3.77, 14.62], [2.52, 3.77, 15.5], [2.52, 2.52, 16.39], [3.77, 2.52, 17.28], [3.78, 3.78, 18.17], [2.51, 3.78, 19.02], [2.52, 2.52, 19.87], [3.7, 2.51, 20.87], [3.34, 3.79, 21.63], [2.27, 3.78, 7.43], [3.67, 3.77, 8.19], [4.35, 1.99, 40.58], [1.89, 4.34, 40.4], [3.15, 0.71, 39.64], [0.56, 3.17, 39.47], [1.63, 1.62, 38.78], [4.28, 4.49, 38.53], [4.25, 1.97, 37.99], [1.61, 4.07, 37.66], [0.54, 0.7, 37.06], [3.18, 3.19, 36.74], [2.17, 1.46, 36.16], [4.54, 4.48, 35.75], [4.55, 1.96, 35.44], [2.2, 3.92, 34.96], [3.2, 0.7, 34.43], [0.51, 3.22, 34.09], [1.49, 1.41, 33.57], [4.17, 4.48, 33.04], [4.16, 1.96, 32.87], [1.5, 3.93, 32.35], [0.51, 0.7, 31.82], [3.2, 3.22, 31.48], [2.2, 1.41, 30.95], [4.56, 4.48, 30.43], [4.56, 1.96, 30.26], [2.2, 3.92, 29.74], [3.2, 0.7, 29.21], [0.51, 3.22, 28.87], [1.49, 1.41, 28.34], [4.16, 4.46, 27.83], [4.17, 1.94, 27.61], [1.51, 3.97, 27.16], [0.51, 0.7, 26.57], [3.19, 3.23, 26.26], [2.05, 1.58, 25.59], [4.53, 4.48, 25.25], [4.46, 1.93, 24.96], [2.1, 4.1, 24.66], [3.2, 0.65, 23.94], [0.63, 3.2, 23.74], [1.31, 1.33, 23.04], [3.98, 3.94, 22.89]], "largest_force_eV_per_A": 0.122}, "notes_on_the_results": {"warnings": ["Alone, the slab of C has states deep in its gap, as a face that isn't fully reconstructed does. Its bare levels, the dipole and the work may therefore be far from a real surface's, and so may the line-up where the crystals hardly bond.", "HfO₂'s bare levels, and so the dipole, are those of its partly filled plane, and may be far from a real surface's. So may the line-up, where the crystals hardly bond."]}, "run_times": ["structure search with the learned potential PET-MAD and D3 (114 atoms): 360 s on 16 vCPUs (AMD EPYC).", "r²SCAN+rVV10 potentials and edges of a bulk crystal in our DFT code, 2 runs (2 to 12 atoms): 7 to 10 s each on 16 vCPUs (AMD EPYC, Intel Xeon).", "HSE06 band edges of a bulk crystal in our DFT code, 2 runs (2 to 12 atoms): 4 to 11 s each on 16 vCPUs (AMD EPYC).", "r²SCAN+rVV10 relaxation of a slab in our DFT code, 3 runs (42 to 114 atoms): 36 to 1,333 s each on 16 vCPUs (AMD EPYC).", "r²SCAN+rVV10 single point of a slab in our DFT code, 3 runs (42 to 114 atoms): 18 to 67 s each on 16 vCPUs (AMD EPYC)."]}